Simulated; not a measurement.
{"formula": "Ba2Sc2As2O", "space_group": "I4/mmm", "property": "Bader charges", "method": {"name": "r²SCAN, with Bader's analysis of the density", "program": "our DFT code", "known_error": "In our tests on over 100 crystals, our DFT code's and VASP's mean charges of an element differed by 0.01 e in the median, and by about 0.3 e at most, in perchlorates, where our DFT code's match a calculation with all the electrons."}, "notes": ["A Bader charge is not an oxidation state: in a salt it's usually smaller, and in an alloy it also counts how the atoms share the space.", "Our own script averages the atoms' charges, and gives any maximum of the density on a bond between two like atoms of a non-metal or metalloid to those atoms."], "caution": "Some of these results are doubtful; see the notes after them.", "structure": {"cell": {"a": 4.283, "c": 21.548}, "sites": [["Ba", "4e", 0, 0, 0.1535], ["Sc", "4c", 0, 0.5, 0], ["As", "4e", 0, 0, 0.4127], ["O", "2a", 0, 0, 0]], "relaxed_in": "r²SCAN", "starting_structure": "a guess, made by putting other elements into another crystal's structure, and relaxing or resizing it with learned potentials"}, "values": {"mean_charges_e": null}, "ground_state": {"method": "r²SCAN", "program": "our DFT code", "energy_above_hull_meV_per_atom": 0, "magnetic_order": "ferromagnetic", "kind_of_order_is_decided_in_this_method": false}, "notes_on_the_results": {"notes": ["A run for this analysis departs from the ground state's: a moment differs by 0.80 μB. So one of the two isn't converged, or they are in different states. For that reason its figures, which follow, don't count as the crystal's values.", "Bader charges, in e, as each element's mean: Ba +1.01, Sc +1.66, As −1.92 and O −1.47.", "The density has maxima away from the nuclei, whose 0.04 electrons per formula unit belong to no atom.", "The atoms' regions have mean volumes, in Å³, of: Ba 42.5, Sc 10.7, As 37.9 and O 13.8.", "The remaining notes are on the crystal's structure and ground state.", "The crystal's relaxation moved far from the starting structure.", "The magnetic order is undecided, since a rougher run with opposed spins, which are slight within the atomic spheres, ended near or below parallel spins and wasn't followed up. DFT often gives a metal weak moments that the real one lacks, so this one's may not be real."]}, "run_times": {"this_property": ["Our DFT code, r²SCAN single point with Bader charges, 2 runs (7 atoms, 512 k-points, spin-polarised): 96 s to 1.8 min each on 4 vCPUs (AMD EPYC)."]}}